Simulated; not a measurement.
{"formula": "Sr7CaPd2O12", "space_group": "R32", "property": "lattice thermal conductivity", "of": {"temperature_K": 600}, "method": {"name": "the phonons' Boltzmann equation with three-phonon, four-phonon and isotope scattering, and wave-like tunnelling between branches, on forces from r²SCAN", "program": "The DFT code, phono3py 4.13 and FourPhonon 1.3, with our own scripts for the force constants", "known_error": "In our test of r²SCAN near 300 K on 44 crystals that are bonded in three dimensions, it lay typically 13% above single crystals' measured values and 50% above polycrystals', and one in ten was off by a factor of 2."}, "notes": ["Sr and Ca are ordered here on sites with like surroundings, over which a real sample may mix them at random. The conductivity is the ordered model's. Scattering by disorder is left out, so the disordered alloy's may be several times lower, above all where it mixes unlike masses.", "The conductivity is a mean over directions, for the perfect lattice as it is at 0 K, whether or not that survives to this temperature.", "The force constants were fitted to the forces in 64 randomly displaced supercells, with Born charges found by perturbation theory with r²SCAN.", "The strongest bonds set the cubic forces' share, which says little of a loosely held atom.", "The carriers' medians are weighted by the heat that each mode carries, and that of the free path needn't be the product of the other two. These medians follow whichever modes still carry the heat, so more scattering can raise them.", "Branches are counted from the lowest at each wavevector.", "The phonons' mesh has 375 wavevectors, and a listed mode's share of the heat is that of all its equivalent wavevectors together. The modes nearest Γ also stand for the longer waves that the mesh misses, so their shares, and those of the lowest frequencies, depend on the mesh.", "Tunnelling between branches is in the conductivity, and is left out of the shares of the heat and of the medians.", "An element's sites are numbered in the order in which the structure lists them.", "Wavevectors q are in the reciprocal axes of the conventional cell.", "The remaining notes are on the crystal's structure and ground state.", "In our tests on compounds of Rh, Ir, Pd, Pt or Au with oxygen or a halogen, the gap in r²SCAN was typically 30 to 50% narrower than HSE06's, which may itself be too wide."], "structure": {"cell": {"a": 9.721, "c": 11.686}, "sites": [["Sr", "3a", 0, 0, 0], ["Sr", "9d", 0.3686, 0, 0], ["Sr", "9e", 0.6336, 0, 0.5], ["Ca", "3b", 0, 0, 0.5], ["Pd", "6c", 0, 0, 0.2536], ["O", "18f", 0.0255, 0.1833, 0.1518], ["O", "18f", 0.0254, 0.8445, 0.643]], "relaxed_in": "r²SCAN", "starting_structure": "a guess, made by putting other elements into another crystal's structure, and relaxing or resizing it with learned potentials"}, "values": {"conductivity_W_per_m_K": 2.2, "conductivity_by_axis_W_per_m_K": {"a": 2.0, "b": 2.0, "c": 2.6}, "isotopically_pure_conductivity_W_per_m_K": 2.2, "conductivity_in_100_nm_grains_W_per_m_K": 1.9, "conductivity_by_axis_within_one_100_nm_grain_W_per_m_K": {"a": 1.7, "b": 1.7, "c": 2.2}, "frequency_below_which_heat_is_carried_in_100_nm_grains_cm-1": {"50%": 70, "90%": 191}, "percent_of_heat_by_the_lowest_three_branches_in_100_nm_grains": 70, "lattice_thermal_diffusivity_mm2_per_s": 0.81, "isochoric_heat_capacity_MJ_per_m3_K": 2.72, "heat_carriers": {"median_free_path_nm": 13, "median_speed_km_per_s": 3.0, "median_lifetime_ps": 3.6, "percent_of_heat_capacity_that_carries_half_the_heat": 0.64}, "frequency_below_which_heat_is_carried_cm-1": {"50%": 59, "90%": 159}, "percent_of_heat_by_frequency_cm-1": {"0 to 25": 6, "25 to 50": 31, "50 to 75": 23, "75 to 100": 20, "100 to 125": 6, "125 to 150": 4, "150 to 175": 2, "175 to 200": 2, "200 to 225": 1, "225 to 250": 1, "over 250": 5}, "percent_of_heat_by_branch": {"1": 21, "2": 24, "3": 29, "4": 3, "5": 3, "6": 1, "7 to 66": 18}, "modes_that_carry_the_most_heat": [{"branch": 3, "at": "q = (1/5, 0, 0)", "equivalent_wavevectors": 6, "frequency_cm-1": 44, "speed_km_per_s": 5.5, "lifetime_ps": 8.7, "percent_of_heat": 6.5}, {"branch": 3, "at": "q = (0, 0, 1/5)", "equivalent_wavevectors": 2, "frequency_cm-1": 36, "speed_km_per_s": 6.2, "lifetime_ps": 21, "percent_of_heat": 4.8}, {"branch": 1, "at": "q = (1/5, 0, 0)", "equivalent_wavevectors": 6, "frequency_cm-1": 24, "speed_km_per_s": 3.0, "lifetime_ps": 16, "percent_of_heat": 3.8}, {"branch": 3, "at": "q = (1/5, 0, 1/5)", "equivalent_wavevectors": 6, "frequency_cm-1": 57, "speed_km_per_s": 5.6, "lifetime_ps": 5.5, "percent_of_heat": 3.4}, {"branch": 3, "at": "q = (0, 1/5, 1/5)", "equivalent_wavevectors": 6, "frequency_cm-1": 55, "speed_km_per_s": 5.5, "lifetime_ps": 5.6, "percent_of_heat": 3.3}, {"branch": 2, "at": "q = (1/5, 0, 0)", "equivalent_wavevectors": 6, "frequency_cm-1": 27, "speed_km_per_s": 3.3, "lifetime_ps": 11, "percent_of_heat": 3.0}, {"branch": 2, "at": "q = (0, 1/5, 1/5)", "equivalent_wavevectors": 6, "frequency_cm-1": 34, "speed_km_per_s": 3.4, "lifetime_ps": 13, "percent_of_heat": 2.8}, {"branch": 2, "at": "q = (1/5, 0, 1/5)", "equivalent_wavevectors": 6, "frequency_cm-1": 34, "speed_km_per_s": 3.3, "lifetime_ps": 13, "percent_of_heat": 2.8}], "heat_capacity_weighted_anharmonic_linewidth_percent_of_frequency": 3.8, "cubic_forces_at_classical_thermal_displacements_percent_of_harmonic": 21, "four_phonon_percent_of_heat_carrying_phonons_scattering": 9, "tunnelling_percent_of_conductivity": 24}, "ground_state": {"method": "r²SCAN", "program": "dft", "energy_above_hull_meV_per_atom": 0, "magnetic_order": "none"}, "notes_on_the_results": {"notes": ["The conductivity would be 8% higher without four-phonon scattering, and unchanged in the relaxation-time approximation.", "Our own correction for the longest sound waves, which phono3py's mesh samples poorly, gives 11% of the conductivity.", "The grains' walls are taken to scatter every phonon. The conductivity in grains includes 0.52 W/(m K) of tunnelling, which was calculated again with the walls' scattering added to the modes' widths. The values by axis within one grain include tunnelling.", "Tunnelling isn't calculated again for the mean values without four-phonon scattering and with one isotope of each element, but is held at 0.52 W/(m K).", "By the fitted force constants, the lowest optical mode at Γ is 97 cm⁻¹, with 74% of its kinetic energy on Sr (38% on Sr1 and 29% on Sr2) and 14% on O; and the lowest mode of the waves that double the cell, at q = (1/2, 0, 1/2), is 67 cm⁻¹, moving the atoms mostly perpendicular to c, with 78% of its kinetic energy on Sr (29% on Sr2 and 25% on Sr1) and 12% on O. A mode can be low because its atoms are heavy, so these shares needn't show which atom is held most loosely.", "A separate calculation of its harmonic spectrum, by frozen waves, found no imaginary mode at its own wavevectors."]}, "run_times": {"this_property": ["Drawing of randomly displaced supercells: 2 s on 4 vCPUs (AMD EPYC).", "r²SCAN single point, 52 runs: from 10 s (88 atoms, 4 k-points) to 34 s (110 atoms, 2×2×2 k-mesh) on 16 vCPUs (AMD EPYC), summing to 13 min.", "r²SCAN single point, 16 runs: from 22 s to 25 s (both of those: 66 atoms, 4 k-points) on 4 vCPUs (AMD EPYC), summing to 6.3 min.", "r²SCAN DFPT permittivity and Born charges with their ground state (22 atoms, 54 k-points, further k-points of its own for the field's response): 35 s on 16 vCPUs (AMD EPYC).", "phono3py and FourPhonon, phonon Boltzmann transport with three-phonon scattering and randomly sampled four-phonon processes, after a fit of force constants to given forces (22 atoms, 375 three-phonon q-points): 10 min on 16 vCPUs (AMD EPYC).", "Together these used 6.9 vCPU-hours."]}}